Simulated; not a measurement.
{"material": "amorphous Si₇₄Al₁₈La₈ oxide", "family": "silicate, aluminate and oxynitride glasses", "design": {"Al": 18, "Mg": 0, "Sr": 0, "La": 8, "Y": 0, "Sc": 0, "Ta": 0, "Ti": 0, "nitrogen": 0}, "nominal_atomic_percent": {"Si": 25.78, "Al": 6.27, "La": 2.79, "O": 65.16}, "method": "One small cell of this glass, which a learned potential quenched from the melt. r²SCAN in the DFT code relaxed the atoms without spin, in a cell whose volume the potential had set, and HSE06 was run on the result. A gap lies between a cell's highest filled and lowest empty levels at Γ, so tail and defect states count. The formation energy is from the elements' crystals and O₂ and N₂ molecules, with no correction. The quench is many orders of magnitude faster than any real melt's, and the glass has no hydrogen or pores, so a deposited film may be denser or lighter. This composition may crystallise or unmix when it is really melted.", "check_against_measurements": "None of these values has been checked against measurements.", "atoms_in_the_cell": {"Al": 4, "La": 2, "O": 51, "Si": 21}, "shows_crystalline_order": false, "formation_energy_ev_per_atom": -2.996, "r2scan_gap_ev": 4.134, "hse06_gap_ev": 6.064, "relaxation": {"converged": true, "steps": 10, "energy_change_ev": -0.105, "largest_force_left_ev_per_angstrom": 0.025}, "structure_from_the_learned_potential": {"cubic_cell_side_angstrom": 10.531, "positions_angstrom": {"Al": [[8.528, 3.42, 4.882], [1.748, 10.06, 6.119], [6.635, 10.013, 7.542], [7.075, 4.18, 7.095]], "La": [[3.681, 0.761, 3.564], [10.448, 8.512, 3.712]], "O": [[7.22, 2.721, 5.908], [7.558, 4.215, 8.716], [3.616, 0.947, 9.295], [9.842, 3.62, 9.934], [5.455, 4.56, 6.692], [1.581, 2.609, 9.127], [3.053, 4.56, 5.489], [1.537, 4.905, 3.366], [3.766, 0.571, 1.446], [4.65, 2.504, 5.232], [6.77, 6.337, 2.716], [3.481, 3.23, 2.529], [2.106, 0.838, 7.133], [2.155, 6.967, 4.886], [8.456, 4.773, 6.109], [4.041, 7.356, 6.822], [0.94, 0.133, 4.63], [1.505, 6.77, 8.257], [4.623, 7.136, 4.23], [9.818, 2.312, 4.986], [7.783, 0.154, 8.675], [0.647, 8.791, 6.565], [7.885, 4.763, 0.789], [4.722, 7.571, 1.603], [3.944, 5.173, 0.91], [5.933, 0.376, 0.014], [7.696, 2.249, 10.439], [4.556, 6.788, 9.486], [8.217, 4.149, 3.38], [1.526, 2.265, 3.554], [4.705, 2.728, 0.242], [5.689, 8.816, 8.297], [0.357, 8.561, 9.25], [3.056, 8.771, 8.843], [2.378, 7.239, 0.346], [1.231, 3.451, 1.126], [7.068, 9.314, 5.99], [5.896, 3.934, 2.274], [6.267, 0.698, 4.385], [9.899, 1.18, 2.616], [0.475, 5.158, 5.818], [8.635, 9.795, 3.96], [5.68, 0.871, 7.022], [8.455, 10.451, 0.724], [9.347, 6.799, 4.625], [0.216, 9.429, 1.686], [3.169, 9.319, 5.214], [9.545, 6.862, 7.316], [6.205, 8.912, 3.37], [0.182, 1.175, 0.186], [3.526, 2.993, 7.558]], "Si": [[9.578, 5.961, 5.949], [7.135, 9.748, 4.457], [7.26, 4.822, 2.296], [6.0, 1.657, 5.695], [4.157, 3.728, 6.298], [0.563, 2.699, 10.352], [2.7, 1.799, 8.272], [0.269, 7.776, 7.774], [0.151, 1.437, 3.986], [1.875, 3.534, 2.583], [4.556, 3.788, 1.42], [1.798, 5.365, 4.919], [5.619, 7.453, 2.968], [3.572, 7.714, 5.326], [8.223, 3.728, 10.084], [7.492, 0.657, 10.165], [4.39, 7.945, 8.321], [3.94, 6.714, 0.461], [9.954, 0.22, 1.272], [1.852, 7.862, 9.473], [4.493, 1.099, 0.097]]}}, "structure_relaxed_by_dft": {"cubic_cell_side_angstrom": 10.531, "positions_angstrom": {"Al": [[8.521, 3.431, 4.881], [1.717, 10.071, 6.136], [6.701, 9.992, 7.546], [7.047, 4.178, 7.094]], "La": [[3.606, 0.792, 3.583], [10.419, 8.53, 3.737]], "O": [[7.198, 2.727, 5.882], [7.516, 4.204, 8.714], [3.566, 0.939, 9.368], [9.808, 3.664, 9.942], [5.422, 4.567, 6.687], [1.543, 2.624, 9.122], [2.992, 4.48, 5.524], [1.522, 4.92, 3.378], [3.819, 0.546, 1.493], [4.623, 2.462, 5.285], [6.75, 6.309, 2.717], [3.454, 3.256, 2.507], [2.13, 0.832, 7.156], [2.17, 6.925, 4.937], [8.427, 4.789, 6.108], [4.118, 7.382, 6.786], [0.947, 0.182, 4.63], [1.552, 6.764, 8.176], [4.597, 7.188, 4.17], [9.834, 2.346, 5.014], [7.843, 0.112, 8.694], [0.623, 8.781, 6.531], [7.813, 4.738, 0.785], [4.758, 7.584, 1.55], [4.013, 5.178, 0.88], [5.932, 0.348, 10.502], [7.695, 2.228, 10.421], [4.605, 6.771, 9.439], [8.231, 4.144, 3.365], [1.523, 2.298, 3.553], [4.74, 2.709, 0.271], [5.747, 8.814, 8.328], [0.42, 8.546, 9.215], [3.103, 8.753, 8.796], [2.425, 7.214, 0.28], [1.202, 3.466, 1.124], [7.078, 9.299, 5.974], [5.88, 3.896, 2.339], [6.228, 0.673, 4.387], [9.891, 1.257, 2.621], [0.426, 5.158, 5.8], [8.643, 9.857, 3.954], [5.746, 0.866, 7.051], [8.442, 10.453, 0.771], [9.295, 6.818, 4.635], [0.228, 9.491, 1.722], [3.128, 9.31, 5.208], [9.547, 6.865, 7.326], [6.274, 8.884, 3.336], [0.126, 1.206, 0.185], [3.559, 2.983, 7.641]], "Si": [[9.543, 5.989, 5.948], [7.142, 9.74, 4.443], [7.236, 4.795, 2.302], [5.995, 1.626, 5.704], [4.135, 3.695, 6.339], [0.517, 2.721, 10.35], [2.684, 1.796, 8.319], [0.291, 7.76, 7.748], [0.146, 1.475, 3.995], [1.853, 3.559, 2.57], [4.571, 3.784, 1.431], [1.775, 5.343, 4.945], [5.63, 7.462, 2.93], [3.574, 7.717, 5.312], [8.188, 3.718, 10.082], [7.508, 0.629, 10.172], [4.453, 7.949, 8.296], [3.993, 6.714, 0.407], [9.937, 0.259, 1.301], [1.904, 7.834, 9.405], [4.517, 1.088, 0.128]]}}, "run_times": ["a learned potential's quench at 7 K/ps in LAMMPS, 4 melts to a run, 4 runs (399 atoms): 3,759 to 4,385 s each on 4 vCPUs (AMD EPYC).", "a learned potential's quench of 6 small cells in LAMMPS (80 atoms): 222 s on 4 vCPUs (AMD EPYC).", "r²SCAN relaxation, 6 runs (78 to 80 atoms): 24 to 81 s each on 16 vCPUs (AMD EPYC, Intel Xeon).", "r²SCAN single point, 6 runs (78 to 80 atoms): 5 to 9 s each on 16 vCPUs (AMD EPYC, Intel Xeon).", "HSE06 single point, 6 runs (78 to 80 atoms): 10 to 30 s each on 16 vCPUs (AMD EPYC, Intel Xeon)."]}